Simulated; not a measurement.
{"series": "Ideal strengths of β-Si3N4-type Ge3N4", "what_changes": "the load", "about": "These values are gathered from the members' own records, and the series may have further members that aren't given here. A pair of members is compared in the methods that have both. The methods disagree on it if two put it in opposite orders, each by more than any stated margin, and it's otherwise too close to tell if one is within that margin. Signs are counted likewise. A percentage is null where the mean size is within the margin. Agreement between methods doesn't show that they're right.", "quantities": [{"quantity": "the peak stress, in GPa", "methods_and_checks": [{"for": ["tension along [0 0 0 1]", "tension along [1 0 -1 0]", "tension along [2 -1 -1 0]"], "about": "The ideal strength is the first peak of the true stress against the engineering strain, along a path that keeps the cell's periodicity and the symmetry that the load leaves. It is an upper bound for a crystal with no defects, and real ones usually fail far below it. Each functional followed its own path in VASP 6.6.1 (a patched build), but any value of HSE06's is an estimate from a single point. On the cases calculated so far, the main method missed its check against published measurements, most of them taken from abstracts or at second hand: the limit in tension should be at least the strength of the best whiskers, nanowires and sheets, and was 2.4 times that at the median of 31 axes. But it was over 10% below in 5, mostly fcc metals along [1 1 0], whose measurements are themselves doubtful. Over all, the order was right in 84% of the pairs whose measurements differ by over 30%."}, {"for": ["shear on (0 0 0 1) along [-1 2 -1 0]", "shear on (0 1 -1 0) along [0 0 0 1]", "shear on (1 1 -2 0) along [0 0 0 1]"], "about": "The ideal strength is the first peak of the true stress against the engineering strain, along a path that keeps the cell's periodicity and the symmetry that the load leaves. It is an upper bound for a crystal with no defects, and real ones usually fail far below it. Each functional followed its own path in VASP 6.6.1 (a patched build), but any value of HSE06's is an estimate from a single point. On the cases calculated so far, the main method missed its check against published measurements, most of them taken from abstracts or at second hand: a crystal's lowest limit in shear differed from the stress at an indenter's first pop-in by 38% (1.9 GPa) at the median of 22 crystals, and was the higher in 12, and the order was right in 83% of the pairs whose measurements differ by over 30%."}], "members": [{"member": "tension along [0 0 0 1]", "r2SCAN": 38.5, "PBEsol": 34.7, "RPBE": 31.1, "HSE06": 42.0}, {"member": "tension along [1 0 -1 0]", "r2SCAN": 43.3, "PBEsol": 35.9, "RPBE": 34.1, "HSE06": 47.4}, {"member": "tension along [2 -1 -1 0]", "r2SCAN": 38.6, "PBEsol": 33.5, "RPBE": 31.3, "HSE06": 41.6}, {"member": "shear on (0 0 0 1) along [-1 2 -1 0]", "r2SCAN": 15.8, "PBEsol": 12.8, "RPBE": 13.5, "HSE06": 17.7}, {"member": "shear on (0 1 -1 0) along [0 0 0 1]", "r2SCAN": 12.8, "PBEsol": 10.8, "RPBE": 11.2, "HSE06": 13.5}, {"member": "shear on (1 1 -2 0) along [0 0 0 1]", "note": "In r²SCAN the path becomes unstable at very roughly 25.5% strain and 14.9 GPa, which is 95% of its highest stress, by a long elastic wave that runs along about (-0.8, 0.4, 0.4) in x, y and z and moves the atoms along (0.1, 0.8, -0.6). The tests place it only between 14.6 and 15.7 GPa. Beyond that the crystal would leave this path. It may fail there, or turn into a less symmetric form that carries more, which wasn't followed.", "r2SCAN": 15.7, "PBEsol": 12.8, "RPBE": 13.4, "HSE06": 16.5}], "agreement": {"margin": 0.2, "all methods": {"on_each_member's_sign": {"agree": 6, "disagree": 0}, "on_each_pair's_order": {"agree": 13, "disagree": 0, "too_close_to_tell": 2}}, "PBEsol against r2SCAN": {"on_each_member's_sign": {"agree": 6, "disagree": 0}, "on_each_pair's_order": {"agree": 13, "disagree": 0, "too_close_to_tell": 2}, "mean_difference": -4.03, "mean_absolute_difference_as_percent_of_the_mean_size": 14.7, "mean_absolute_difference_in_changes_between_members_as_percent_of_their_mean_size": 14.1}, "RPBE against r2SCAN": {"on_each_member's_sign": {"agree": 6, "disagree": 0}, "on_each_pair's_order": {"agree": 13, "disagree": 0, "too_close_to_tell": 2}, "mean_difference": -5.02, "mean_absolute_difference_as_percent_of_the_mean_size": 18.3, "mean_absolute_difference_in_changes_between_members_as_percent_of_their_mean_size": 23.9}, "HSE06 against r2SCAN": {"on_each_member's_sign": {"agree": 6, "disagree": 0}, "on_each_pair's_order": {"agree": 13, "disagree": 0, "too_close_to_tell": 2}, "mean_difference": 2.33, "mean_absolute_difference_as_percent_of_the_mean_size": 8.5, "mean_absolute_difference_in_changes_between_members_as_percent_of_their_mean_size": 10.7}}}, {"quantity": "the strain at the peak, in per cent", "methods_and_checks": [{"for": ["tension along [0 0 0 1]", "tension along [1 0 -1 0]", "tension along [2 -1 -1 0]"], "about": "The ideal strength is the first peak of the true stress against the engineering strain, along a path that keeps the cell's periodicity and the symmetry that the load leaves. It is an upper bound for a crystal with no defects, and real ones usually fail far below it. Each functional followed its own path in VASP 6.6.1 (a patched build), but any value of HSE06's is an estimate from a single point. On the cases calculated so far, the main method missed its check against published measurements, most of them taken from abstracts or at second hand: the limit in tension should be at least the strength of the best whiskers, nanowires and sheets, and was 2.4 times that at the median of 31 axes. But it was over 10% below in 5, mostly fcc metals along [1 1 0], whose measurements are themselves doubtful. Over all, the order was right in 84% of the pairs whose measurements differ by over 30%."}, {"for": ["shear on (0 0 0 1) along [-1 2 -1 0]", "shear on (0 1 -1 0) along [0 0 0 1]", "shear on (1 1 -2 0) along [0 0 0 1]"], "about": "The ideal strength is the first peak of the true stress against the engineering strain, along a path that keeps the cell's periodicity and the symmetry that the load leaves. It is an upper bound for a crystal with no defects, and real ones usually fail far below it. Each functional followed its own path in VASP 6.6.1 (a patched build), but any value of HSE06's is an estimate from a single point. On the cases calculated so far, the main method missed its check against published measurements, most of them taken from abstracts or at second hand: a crystal's lowest limit in shear differed from the stress at an indenter's first pop-in by 38% (1.9 GPa) at the median of 22 crystals, and was the higher in 12, and the order was right in 83% of the pairs whose measurements differ by over 30%."}], "members": [{"member": "tension along [0 0 0 1]", "r2SCAN": 22.5, "PBEsol": 20.0, "RPBE": 22.5}, {"member": "tension along [1 0 -1 0]", "r2SCAN": 22.5, "PBEsol": 17.5, "RPBE": 21.2}, {"member": "tension along [2 -1 -1 0]", "r2SCAN": 19.4, "PBEsol": 16.9, "RPBE": 18.8}, {"member": "shear on (0 0 0 1) along [-1 2 -1 0]", "r2SCAN": 24.9, "PBEsol": 22.8, "RPBE": 23.6}, {"member": "shear on (0 1 -1 0) along [0 0 0 1]", "r2SCAN": 21.0, "PBEsol": 20.2, "RPBE": 21.0}, {"member": "shear on (1 1 -2 0) along [0 0 0 1]", "note": "In r²SCAN the path becomes unstable at very roughly 25.5% strain and 14.9 GPa, which is 95% of its highest stress, by a long elastic wave that runs along about (-0.8, 0.4, 0.4) in x, y and z and moves the atoms along (0.1, 0.8, -0.6). The tests place it only between 14.6 and 15.7 GPa. Beyond that the crystal would leave this path. It may fail there, or turn into a less symmetric form that carries more, which wasn't followed.", "r2SCAN": 28.0, "PBEsol": 24.9, "RPBE": 25.8}], "agreement": {"margin": 2.0, "all methods": {"on_each_member's_sign": {"agree": 6, "disagree": 0}, "on_each_pair's_order": {"agree": 9, "disagree": 0, "too_close_to_tell": 6}}, "PBEsol against r2SCAN": {"on_each_member's_sign": {"agree": 6, "disagree": 0}, "on_each_pair's_order": {"agree": 10, "disagree": 0, "too_close_to_tell": 5}, "mean_difference": -2.67, "mean_absolute_difference_as_percent_of_the_mean_size": 11.6, "mean_absolute_difference_in_changes_between_members_as_percent_of_their_mean_size": 43.9}, "RPBE against r2SCAN": {"on_each_member's_sign": {"agree": 6, "disagree": 0}, "on_each_pair's_order": {"agree": 10, "disagree": 0, "too_close_to_tell": 5}, "mean_difference": -0.9, "mean_absolute_difference_as_percent_of_the_mean_size": 3.9, "mean_absolute_difference_in_changes_between_members_as_percent_of_their_mean_size": 28.5}}}]}